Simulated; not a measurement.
{"series": "Wet etching by water, helped by NH₃, with 3 further water molecules: Si–H, with H or F on the centre", "what_changes": "the number of F groups on the centre", "about": "These values are gathered from the members' own records, and the series may have further members that aren't given here. A pair of members is compared in the methods that have both. The methods disagree on it if two put it in opposite orders, each by more than any stated margin, and it's otherwise too close to tell if one is within that margin. Signs are counted likewise. A percentage is null where the mean size is within the margin. Agreement between methods doesn't show that they're right.", "quantities": [{"quantity": "the free-energy barrier at 25 °C, in kJ/mol, as the largest rise from the separate reactants, their complex or an intermediate", "methods_and_checks": ["Each cluster is a free molecule, whose name gives the bond that breaks after a dash, or as atoms 1 and 2 of its SMILES, and one step's rate isn't a film's etch rate. The functionals' values are def2-TZVPD single points by PySCF 2.15.1, in SMD water unless another continuum is named, on B3LYP-D4's structures, which a learned potential proposed, and with B3LYP-D4's vibrations. Any CCSD(T) is Psi4 1.11's DLPNO, with MP2's correction to the basis limit and ωB97M-V's solvation. The separate reactants are the cluster alone, and the etchant with its waters, each at 1 mol/L but for water, which is pure. Every method's barrier is along the path whose top is the lowest found by ωB97M-V, though it may start from a minimum beside that path, and every method's highest free energy is on that same path, which needn't be the lowest by the other methods. These calculations missed their check against measurements. ωB97M-V's barriers are 13 kJ/mol (17%) off on average for molecules in water, and order 49 of 53 clearly different pairs rightly, but its differences are about as far off as the measured ones are large. Against films' etch rates it's 27 kJ/mol (30%) off for Si, Ge and their compounds, and 44 (54%) too low for metals' oxides. It orders only 24 of 35 clear pairs of films rightly, and wrongly makes nitride faster than silica in dilute HF, and Ge slower than Si in H₂O₂.", "Water's own path also runs in such a bath, so a barrier above water's doesn't mean that this etchant slows the step."], "members": [{"member": "SiH₃–H", "note": "Associative. Its record lists a doubt.", "ωB97M-V": 94.3, "PBE0-D3(BJ)": 88.9, "LC-ωPBE-D3(BJ)": 94.3, "CCSD(T)": 109.7, "ωB97M-V in C-PCM": 97.1}, {"member": "SiF₃–H", "note": "Associative.", "ωB97M-V": 92.2, "PBE0-D3(BJ)": 86.0, "r²SCAN-D4": 70.5, "LC-ωPBE-D3(BJ)": 87.2, "CCSD(T)": 103.5, "ωB97M-V in C-PCM": 94.3}]}, {"quantity": "the path's highest free energy above the separate reactants at 25 °C, in kJ/mol", "methods_and_checks": ["Each cluster is a free molecule, whose name gives the bond that breaks after a dash, or as atoms 1 and 2 of its SMILES, and one step's rate isn't a film's etch rate. The functionals' values are def2-TZVPD single points by PySCF 2.15.1, in SMD water unless another continuum is named, on B3LYP-D4's structures, which a learned potential proposed, and with B3LYP-D4's vibrations. Any CCSD(T) is Psi4 1.11's DLPNO, with MP2's correction to the basis limit and ωB97M-V's solvation. The separate reactants are the cluster alone, and the etchant with its waters, each at 1 mol/L but for water, which is pure. Every method's barrier is along the path whose top is the lowest found by ωB97M-V, though it may start from a minimum beside that path, and every method's highest free energy is on that same path, which needn't be the lowest by the other methods. These calculations missed their check against measurements. ωB97M-V's barriers are 13 kJ/mol (17%) off on average for molecules in water, and order 49 of 53 clearly different pairs rightly, but its differences are about as far off as the measured ones are large. Against films' etch rates it's 27 kJ/mol (30%) off for Si, Ge and their compounds, and 44 (54%) too low for metals' oxides. It orders only 24 of 35 clear pairs of films rightly, and wrongly makes nitride faster than silica in dilute HF, and Ge slower than Si in H₂O₂.", "Water's own path also runs in such a bath, so a barrier above water's doesn't mean that this etchant slows the step."], "members": [{"member": "SiH₃–H", "ωB97M-V": 94.3, "PBE0-D3(BJ)": 88.9, "LC-ωPBE-D3(BJ)": 94.3, "CCSD(T)": 109.7, "ωB97M-V in C-PCM": 97.1}, {"member": "SiF₃–H", "ωB97M-V": 49.7, "PBE0-D3(BJ)": 45.4, "r²SCAN-D4": 31.2, "LC-ωPBE-D3(BJ)": 42.5, "CCSD(T)": 71.8, "ωB97M-V in C-PCM": 59.5}]}]}